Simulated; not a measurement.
{"series": "O replaced by 2 F (3 for each (1×1) cell), on bare (001) faces of the class: oxide", "what_changes": "the material, and with it the slab's cell and thickness", "about": "These values are gathered from the members' own records, and the series may have further members that aren't given here. A pair of members is compared in the methods that have both. The methods disagree on it if two put it in opposite orders, each by more than any stated margin, and it's otherwise too close to tell if one is within that margin. Signs are counted likewise. A percentage is null where the mean size is within the margin. Agreement between methods doesn't show that they're right.", "quantities": [{"quantity": "the mean energy of O(surface) + 2 HF(g) → 2 F(surface) + H₂O(g), in eV", "methods_and_checks": [{"for": ["a rearranged form of bare monoclinic HfO₂(001), at 11.4 per nm²", "a rearranged form of bare monoclinic ZrO₂(001), at 11.2 per nm²"], "about": "r²SCAN+rVV10, on the lowest structures that a search on learned potentials and DFT's relaxations found. A mean or a change counts from the starting surface. RPBE, rev-vdW-DF2 and HSE06 are single points on the r²SCAN+rVV10 structures and lattice, and of those only rev-vdW-DF2 has dispersion. The cell keeps the untreated lattice, so a modified layer can be strained. Energies have no zero-point, thermal or spin–orbit terms, and none is a barrier. These values haven't been checked against measurements. The starting surface is a rearranged form, which a search with nothing added found below the surface as it was first made."}, {"for": ["bare monoclinic WO₃(001), at 5.5 per nm²"], "about": "r²SCAN+rVV10, on the lowest structures that a search on learned potentials and DFT's relaxations found. A mean or a change counts from the starting surface. RPBE, rev-vdW-DF2 and HSE06 are single points on the r²SCAN+rVV10 structures and lattice, and of those only rev-vdW-DF2 has dispersion. The cell keeps the untreated lattice, so a modified layer can be strained. Energies have no zero-point, thermal or spin–orbit terms, and none is a barrier. These values haven't been checked against measurements."}], "members": [{"member": "a rearranged form of bare monoclinic HfO₂(001), at 11.4 per nm²", "note": "Back bonds broken in the cell, besides those of the atoms that were exchanged: 12. Added atoms that lie beneath a neighbour: 4. Atoms other than H, N, O, S and halogens that lie over 1.2 Å from the starting places that they best match: 8 Hf (up to 2.3 Å). With so many moved, another matching of the atoms could give far fewer broken and new bonds. New bonds among the surface's own atoms: 8 Hf–O.", "r²SCAN+rVV10": -2.03, "RPBE": -1.28, "rev-vdW-DF2": -1.71, "HSE06": -1.69}, {"member": "a rearranged form of bare monoclinic ZrO₂(001), at 11.2 per nm²", "note": "Back bonds broken in the cell, besides those of the atoms that were exchanged: 12. Added atoms that lie beneath a neighbour: 4. Atoms other than H, N, O, S and halogens that lie over 1.2 Å from the starting places that they best match: 8 Zr (up to 2.2 Å). With so many moved, another matching of the atoms could give far fewer broken and new bonds. New bonds among the surface's own atoms: 8 Zr–O.", "r²SCAN+rVV10": -2.02, "RPBE": -1.29, "rev-vdW-DF2": -1.72, "HSE06": -1.68}, {"member": "bare monoclinic WO₃(001), at 5.5 per nm²", "note": "Back bonds broken in the cell, besides those of the atoms that were exchanged: 2. Added atoms that lie beneath a neighbour: 1. Atoms other than H, N, O, S and halogens that lie over 1.2 Å from the starting places that they best match: 1 W (up to 1.3 Å).", "r²SCAN+rVV10": -0.78, "RPBE": -0.18, "rev-vdW-DF2": -0.56, "HSE06": -0.41}], "agreement": {"margin": 0.03, "all methods": {"on_each_member's_sign": {"agree": 3, "disagree": 0}, "on_each_pair's_order": {"agree": 2, "disagree": 0, "too_close_to_tell": 1}}, "RPBE against r²SCAN+rVV10": {"on_each_member's_sign": {"agree": 3, "disagree": 0}, "on_each_pair's_order": {"agree": 2, "disagree": 0, "too_close_to_tell": 1}, "mean_difference": 0.693, "mean_absolute_difference_as_percent_of_the_mean_size": 43.1, "mean_absolute_difference_in_changes_between_members_as_percent_of_their_mean_size": 12.0}, "rev-vdW-DF2 against r²SCAN+rVV10": {"on_each_member's_sign": {"agree": 3, "disagree": 0}, "on_each_pair's_order": {"agree": 2, "disagree": 0, "too_close_to_tell": 1}, "mean_difference": 0.28, "mean_absolute_difference_as_percent_of_the_mean_size": 17.4, "mean_absolute_difference_in_changes_between_members_as_percent_of_their_mean_size": 8.0}, "HSE06 against r²SCAN+rVV10": {"on_each_member's_sign": {"agree": 3, "disagree": 0}, "on_each_pair's_order": {"agree": 2, "disagree": 0, "too_close_to_tell": 1}, "mean_difference": 0.35, "mean_absolute_difference_as_percent_of_the_mean_size": 21.7, "mean_absolute_difference_in_changes_between_members_as_percent_of_their_mean_size": 2.4}}}, {"quantity": "the rise of the vacuum level over the slab's inside, in eV", "methods_and_checks": [{"for": ["a rearranged form of bare monoclinic HfO₂(001), at 11.4 per nm²", "a rearranged form of bare monoclinic ZrO₂(001), at 11.2 per nm²"], "about": "r²SCAN+rVV10, on the lowest structures that a search on learned potentials and DFT's relaxations found. A mean or a change counts from the starting surface. RPBE, rev-vdW-DF2 and HSE06 are single points on the r²SCAN+rVV10 structures and lattice, and of those only rev-vdW-DF2 has dispersion. The cell keeps the untreated lattice, so a modified layer can be strained. Energies have no zero-point, thermal or spin–orbit terms, and none is a barrier. These values haven't been checked against measurements. The starting surface is a rearranged form, which a search with nothing added found below the surface as it was first made. A rebuilt layer's shift of levels depends on the structure that its search ended in, which all the methods share. In 76 such layers a second search moved it by a mean 22% (0.24 eV) in r²SCAN+rVV10, and by up to 2 eV, with a change of sign. It moved 78 plain overlayers' shifts by a mean 4%, and seven of those by 0.05 to 0.5 eV."}, {"for": ["bare monoclinic WO₃(001), at 5.5 per nm²"], "about": "r²SCAN+rVV10, on the lowest structures that a search on learned potentials and DFT's relaxations found. A mean or a change counts from the starting surface. RPBE, rev-vdW-DF2 and HSE06 are single points on the r²SCAN+rVV10 structures and lattice, and of those only rev-vdW-DF2 has dispersion. The cell keeps the untreated lattice, so a modified layer can be strained. Energies have no zero-point, thermal or spin–orbit terms, and none is a barrier. These values haven't been checked against measurements. A rebuilt layer's shift of levels depends on the structure that its search ended in, which all the methods share. In 76 such layers a second search moved it by a mean 22% (0.24 eV) in r²SCAN+rVV10, and by up to 2 eV, with a change of sign. It moved 78 plain overlayers' shifts by a mean 4%, and seven of those by 0.05 to 0.5 eV."}], "members": [{"member": "a rearranged form of bare monoclinic HfO₂(001), at 11.4 per nm²", "r²SCAN+rVV10": -0.47, "RPBE": -0.42, "rev-vdW-DF2": -0.44, "HSE06": -0.5}, {"member": "a rearranged form of bare monoclinic ZrO₂(001), at 11.2 per nm²", "r²SCAN+rVV10": -0.25, "RPBE": -0.17, "rev-vdW-DF2": -0.22, "HSE06": -0.28}, {"member": "bare monoclinic WO₃(001), at 5.5 per nm²", "r²SCAN+rVV10": 0.95, "RPBE": 0.9, "rev-vdW-DF2": 0.89, "HSE06": 1.04}], "agreement": {"margin": 0.03, "all methods": {"on_each_member's_sign": {"agree": 3, "disagree": 0}, "on_each_pair's_order": {"agree": 3, "disagree": 0}}, "RPBE against r²SCAN+rVV10": {"on_each_member's_sign": {"agree": 3, "disagree": 0}, "on_each_pair's_order": {"agree": 3, "disagree": 0}, "mean_difference": 0.0267, "mean_absolute_difference_as_percent_of_the_mean_size": 10.8, "mean_absolute_difference_in_changes_between_members_as_percent_of_their_mean_size": 9.2}, "rev-vdW-DF2 against r²SCAN+rVV10": {"on_each_member's_sign": {"agree": 3, "disagree": 0}, "on_each_pair's_order": {"agree": 3, "disagree": 0}, "mean_difference": 0.0, "mean_absolute_difference_as_percent_of_the_mean_size": 7.2, "mean_absolute_difference_in_changes_between_members_as_percent_of_their_mean_size": 6.3}, "HSE06 against r²SCAN+rVV10": {"on_each_member's_sign": {"agree": 3, "disagree": 0}, "on_each_pair's_order": {"agree": 3, "disagree": 0}, "mean_difference": 0.01, "mean_absolute_difference_as_percent_of_the_mean_size": 9.0, "mean_absolute_difference_in_changes_between_members_as_percent_of_their_mean_size": 8.5}}}]}